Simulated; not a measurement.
{"formula": "Y2CuAuAl6", "space_group": "P4mm", "property": "orbital make-up of the electronic states", "method": {"name": "r²SCAN, with Löwdin's projections of the states", "program": "our DFT code", "known_error": "In our tests on 61 crystals, our DFT code and VASP agreed within 0.05 eV on a centre and 1 point on a share nine times in ten, but another choice of orbitals often changes a share by 10 to 60% of itself, and typically moves a centre by 0.1 eV, or by 0.3 for an early metal's d and 0.7 for a metal's p."}, "notes": ["Our DFT code projects the states on free atoms' orbitals, made orthogonal by Löwdin's method, and our own script averages over energy, so counts and shares are approximate.", "A shell's centre is the mean energy of the middle 80% of its filled states, over all its element's atoms, and its marks are the means around their 10% and 90% points. Its count includes its share of the bonds, so a formally empty shell has one too.", "Energies are from the Fermi level, and states are counted down to −12 eV, or −17 for Y 4d and Al 3p. A shell may have gaps between its marks, so its centre is a mean and needn't be a level. Weight in a distant band can pull a mark far out, and the centre too.", "Densities of states are of both spins, and are converged to about 5%, except beside narrow peaks and in dips. Those at the Fermi level are averaged over about 0.1 eV, so beside a steep edge they take in its tail.", "The rest of the states lies in shells that aren't named, such as most elements' outer s, or in no orbital, as between the atoms. Most metals' empty p shells aren't projected on, so their neighbours' counts and shares take in part of that weight.", "The d shell of Y is wide enough to take in part of the neighbours' states, so its weight in the filled states and at the Fermi level can be too high.", "These states are calculated without spin–orbit coupling, which would split Au 5d."], "values": {"filled_shells": {"Y 4d": {"electrons_per_atom": 2.2, "centre_eV": -2.22, "lower_mark_eV": -6.2, "upper_mark_eV": -0.4}, "Cu 3d": {"electrons_per_atom": 9.7, "centre_eV": -3.9, "lower_mark_eV": -4.5, "upper_mark_eV": -3.0}, "Au 5d": {"electrons_per_atom": 9.5, "centre_eV": -5.98, "lower_mark_eV": -6.8, "upper_mark_eV": -4.6}, "Al 3p": {"electrons_per_atom": 2.3, "centre_eV": -3.38, "lower_mark_eV": -7.5, "upper_mark_eV": -0.8}}, "states_at_the_fermi_level_per_eV_per_atom": 0.25, "mean_states_per_eV_per_atom_in_ranges_from_the_fermi_level": {"−1.5 to 0 eV": 0.41, "−0.3 to 0 eV": 0.3, "0 to 0.3 eV": 0.2, "0 to 1.5 eV": 0.32}, "shares_at_the_fermi_level_percent": {"Al 3p": 45, "Y 4d": 38, "Cu 3d": 2, "Au 5d": 2, "the rest": 13}, "states_at_the_fermi_level_per_eV_per_atom_of_its_element": {"Y 4d": 0.46, "Cu 3d": 0.052, "Au 5d": 0.05, "Al 3p": 0.18}}, "structure": {"cell": {"a": 4.148, "c": 10.906}, "sites": [["Y", "1a", 0, 0, 0], ["Y", "1b", 0.5, 0.5, 0.4854], ["Cu", "1a", 0, 0, 0.3635], ["Au", "1b", 0.5, 0.5, 0.8676], ["Al", "1a", 0, 0, 0.578], ["Al", "1b", 0.5, 0.5, 0.092], ["Al", "2c", 0.5, 0, 0.2456], ["Al", "2c", 0.5, 0, 0.732]], "relaxed_in": "r²SCAN", "starting_structure": "a guess, made by putting other elements into another crystal's structure, and relaxing or resizing it with learned potentials"}, "ground_state": {"method": "r²SCAN", "program": "our DFT code", "energy_above_hull_meV_per_atom": 1, "magnetic_order": "none"}, "notes_on_the_results": {"notes": ["Within 1.5 eV of the Fermi level the density of states, per eV and atom and averaged over about 0.1 eV, is highest (0.60) at +1.20 eV. Within 1.5 eV of the Fermi level it is lowest (0.17) at +0.30 eV."]}, "run_times": {"this_property": ["Our DFT code, r²SCAN single point with density of states (10 atoms, 324 k-points, 1,536-point k-mesh for the density of states): 20 s on 16 vCPUs (AMD EPYC)."]}}